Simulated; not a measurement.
{"formula": "Ac2(CN2)NI", "space_group": "Cmmm", "property": "effective masses", "method": {"name": "r²SCAN without spin–orbit coupling or phonons, as the bare bands' conductivity masses, averaged over each edge's carriers at 300 K", "program": "The DFT code and BoltzTraP2 26.3.1", "known_error": "In our tests against HSE06 with spin–orbit coupling, r²SCAN's mean masses were 8% off for the electrons of 12 semiconductors and 13% off for the holes of nine, which were mostly too light."}, "notes": ["A carrier's mass is the harmonic mean over directions.", "The distance to the next band is the least at one k-point, among the states within 0.1 eV of the edge.", "Spin–orbit coupling on its heavy atoms can change the masses markedly.", "Coordinates of k are in the reciprocal axes of the conventional cell.", "The remaining notes are on the crystal's structure and ground state.", "The gap in r²SCAN is typically 20 to 30% too narrow, by our tests."], "structure": {"cell": {"a": 10.151, "b": 14.368, "c": 4.165}, "sites": [["Ac", "4g", 0.2213, 0, 0], ["Ac", "4j", 0, 0.3641, 0.5], ["C", "4e", 0.25, 0.25, 0], ["N", "4h", 0.3488, 0, 0.5], ["N", "8p", 0.1776, 0.319, 0], ["I", "4j", 0, 0.1283, 0.5]], "relaxed_in": "r²SCAN", "starting_structure": "a guess, made by putting other elements into a structure that a learned potential had relaxed, and scaling its cell"}, "values": {"electron_mass_mₑ": 0.94, "electron_masses_by_direction_mₑ": {"along c": 0.59, "along a": 1.3, "along b": 1.4}, "electron_density_of_states_mass_mₑ": 0.92, "effective_density_of_conduction_states_at_300_K_per_cm3": 2.2e+19, "conduction_bottom_at": "zone-boundary point k = (0, 1, 0)", "distance_to_the_next_conduction_band_eV": 0.99, "hole_mass_mₑ": 1.7, "hole_masses_by_direction_mₑ": {"along c": 0.75, "along b": 3.8, "along a": 6.7}, "hole_density_of_states_mass_mₑ": 2.2, "effective_density_of_valence_states_at_300_K_per_cm3": 8.1e+19, "valence_top_at": "zone-boundary point k = (0, 0, 0.5)", "distance_to_the_next_valence_band_eV": 0.43}, "ground_state": {"method": "r²SCAN", "program": "dft", "energy_above_hull_meV_per_atom": 0, "magnetic_order": "none"}, "run_times": {"this_property": ["r²SCAN single point with band energies (14 atoms, 32 k-points, bands at 36 k-points): 43 s on 4 vCPUs (Intel Xeon).", "r²SCAN single point with band energies, 4 runs (14 atoms, 32 k-points): from 21 s (bands at 199 k-points) to 48 s (bands at 320 k-points) on 16 vCPUs, summing to 2.4 min.", "BoltzTraP2, band interpolation and Boltzmann transport (14 atoms, 2 bands, 443 irreducible k-points): 2 s on 4 vCPUs (AMD EPYC).", "Together these used 41 vCPU-minutes."]}}